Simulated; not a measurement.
{"formula": "La10ZnSi5", "space_group": "Fmm2", "property": "plasma frequency and Fermi velocity", "method": {"name": "r²SCAN", "program": "The DFT code and BoltzTraP2 26.3.1", "known_error": "In our tests on 28 metals, its plasma frequencies missed the measured ones by 13% in the median and were mostly too high, most of all in the magnets Fe and FeSn, at 1.7 and 2.6 times the measured."}, "notes": ["BoltzTraP2 interpolated the bands from 550 irreducible k-points. The sums over the Fermi surface are at 300 K, without spin–orbit coupling. The plasma frequency is Drude's, unscreened. All electrons are taken to have one mean free path λ, which isn't calculated. Correlations that make electrons heavier are left out.", "These are the figures of the magnetic order that is given, and can change much with that order.", "The remaining notes are on the crystal's structure and ground state.", "r²SCAN can give a metal moments that are too large, or that the real one lacks, and can choose the wrong order."], "caution": "The crystal's structure or ground state is in some doubt; see the notes after the results.", "values": {"plasma_frequency_eV": 1.64, "rms_fermi_velocity_1e5_m_per_s": 1.92, "resistivity_times_mean_free_path_1e-16_ohm_m2": 38.5, "lowest_plasma_frequency_eV": 1.47, "highest_plasma_frequency_eV": 1.77, "resistivity_times_mean_free_path_along_best_axis_1e-16_ohm_m2": 32.8, "resistivity_times_mean_free_path_along_worst_axis_1e-16_ohm_m2": 49.2, "spin_polarisation_of_current_percent": 17}, "structure": {"cell": {"a": 11.326, "b": 14.063, "c": 11.444}, "sites": [["La", "8c", 0, 0.1497, 0], ["La", "8c", 0, 0.1503, 0.3459], ["La", "8d", 0.2547, 0, 0.9249], ["La", "16e", 0.1809, 0.1477, 0.6786], ["Zn", "4a", 0, 0, 0.5668], ["Si", "4a", 0, 0, 0.7935], ["Si", "8b", 0.25, 0.25, 0.4263], ["Si", "8d", 0.1111, 0, 0.1728]], "relaxed_in": "r²SCAN", "starting_structure": "a guess, made by putting other elements into another crystal's structure, and relaxing or resizing it with learned potentials"}, "ground_state": {"method": "r²SCAN", "program": "dft", "energy_above_hull_meV_per_atom": 9, "magnetic_order": "ferromagnetic", "kind_of_order_is_decided_in_this_method": false}, "notes_on_the_results": {"notes": ["The plasma frequency is 1.77 eV along a, 1.65 along c and 1.47 along b, with a root mean square of 1.64.", "The resistivity times λ is 32.8 × 10⁻¹⁶ Ω m² along a, 36.8 along c and 49.2 along b, with a harmonic mean of 38.5.", "The mean plasma frequency is 1.25 eV for the majority spin and 1.05 eV for the minority spin, which add in squares. In these sums the two spins have 0.57 and 0.23 states per eV and atom, with root-mean-square velocities of 1.74 and 2.31 × 10⁵ m/s. With one relaxation time, the current's spin polarisation is 17%, in favour of the majority spin.", "The remaining notes are on the crystal's structure and ground state.", "The magnetic order is undecided, since the lowest states are too close to rank with confidence."]}, "run_times": {"this_property": ["r²SCAN single point with band energies, 7 runs (16 atoms, 6×6×6 k-mesh, spin-polarised): from 1.9 min (bands at 46 k-points) to 4.2 min (bands at 550 k-points) on 16 vCPUs (AMD EPYC), summing to 22 min.", "BoltzTraP2, band interpolation and Boltzmann transport, 4 runs (16 atoms, 21 bands): from 4 s (46 irreducible k-points) to 6 s (550 irreducible k-points) on 4 vCPUs (AMD EPYC), summing to 19 s.", "Together these used 6.0 vCPU-hours."]}}